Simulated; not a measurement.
{"series": "Local modes of C_O–N_O(+3) across hosts", "what_changes": "the host", "about": "These values are gathered from the members' own records, and the series may have further members that aren't given here. A pair of members is compared in the methods that have both. The methods disagree on it if two put it in opposite orders, each by more than any stated margin, and it's otherwise too close to tell if one is within that margin. Signs are counted likewise. A percentage is null where the mean size is within the margin. Agreement between methods doesn't show that they're right.", "quantities": [{"quantity": "the harmonic wavenumber of the highest local vibrational mode of the defect's light atoms and their neighbours, in cm⁻¹", "methods_and_checks": ["Plane-wave PAW DFT in VASP, by finite displacements, in cells of 64 to 224 sites. Each method relaxes the defect itself, on one fixed lattice. A mode counts as local only outside the host's phonon bands, so a defect with none may still vibrate faster than one whose mode lies in a gap between them. Another method's value is for the mode that is highest in r²SCAN, though it may not be that method's own highest. It's r²SCAN's value times their ratio, which may be from a smaller cell or fewer k-points. A small v is a vacancy. For modes of heavier atoms, r²SCAN passed a check against 45 measured lines in semiconductors, with none in an oxide. It found no mode for one. Its harmonic values of the rest were 2.0% off on average and 9% at worst, and its changes between defects in one host were 8% off, with the right sign in 269 of the 270 that were over 3%. HSE06 was about 2% off, and PBEsol and RPBE 3 to 4% too low."], "members": [{"member": "Hf₀.₅Zr₀.₅O₂ in hafnia's polar orthorhombic form, with Hf and Zr in alternate (001) planes", "note": "In r²SCAN it lies 81% above the host's phonon bands. The light atom with the largest share is C (55%), which is nearest to N at 1.30 Å and O at 1.37 Å. Its form may be metastable in r²SCAN.", "r²SCAN": 1418.0, "HSE06": 1457.0, "PBEsol": 1387.0, "RPBE": 1389.0}, {"member": "bixbyite In₂O₃", "note": "In r²SCAN it lies 142% above the host's phonon bands. The light atom with the largest share is C (67%), which is nearest to N at 1.29 Å and O at 1.32 Å.", "r²SCAN": 1522.0, "HSE06": 1560.0, "PBEsol": 1494.0, "RPBE": 1491.0}, {"member": "monoclinic HfO₂", "note": "In r²SCAN it lies 152% above the host's phonon bands. The light atom with the largest share is C (55%), which is nearest to N at 1.18 Å and Hf at 2.42 Å.", "r²SCAN": 2067.0, "HSE06": 2142.0, "PBEsol": 1996.0, "RPBE": 2002.0}, {"member": "monoclinic ZrO₂", "note": "In r²SCAN it lies 158% above the host's phonon bands. The light atom with the largest share is C (54%), which is nearest to N at 1.18 Å and Zr at 2.46 Å.", "r²SCAN": 2083.0, "HSE06": 2151.0, "PBEsol": 2013.0, "RPBE": 2017.0}, {"member": "polar orthorhombic HfO₂", "note": "In r²SCAN it lies 99% above the host's phonon bands. The light atom with the largest share is C (56%), which is nearest to N at 1.27 Å and O at 1.45 Å. Its form may be metastable in r²SCAN.", "r²SCAN": 1563.0, "HSE06": 1583.0, "PBEsol": 1521.0, "RPBE": 1528.0}, {"member": "α-Al₂O₃", "note": "In r²SCAN it lies 71% above the host's phonon bands. The light atom with the largest share is C (54%), which is nearest to N at 1.29 Å and O at 1.47 Å.", "r²SCAN": 1501.0, "HSE06": 1537.0, "PBEsol": 1463.0, "RPBE": 1461.0}, {"member": "β-Ga₂O₃", "note": "In r²SCAN it lies 85% above the host's phonon bands. The light atom with the largest share is C (56%), which is nearest to N at 1.29 Å and O at 1.37 Å. Its form may be metastable in r²SCAN.", "r²SCAN": 1493.0, "HSE06": 1541.0, "PBEsol": 1472.0, "RPBE": 1454.0}], "agreement": {"margin": 10.0, "all methods": {"on_each_member's_sign": {"agree": 7, "disagree": 0}, "on_each_pair's_order": {"agree": 19, "disagree": 0, "too_close_to_tell": 2}}, "HSE06 against r²SCAN": {"on_each_member's_sign": {"agree": 7, "disagree": 0}, "on_each_pair's_order": {"agree": 19, "disagree": 0, "too_close_to_tell": 2}, "mean_difference": 46.3, "mean_absolute_difference_as_percent_of_the_mean_size": 2.8, "mean_absolute_difference_in_changes_between_members_as_percent_of_their_mean_size": 7.5}, "PBEsol against r²SCAN": {"on_each_member's_sign": {"agree": 7, "disagree": 0}, "on_each_pair's_order": {"agree": 20, "disagree": 0, "too_close_to_tell": 1}, "mean_difference": -43.0, "mean_absolute_difference_as_percent_of_the_mean_size": 2.6, "mean_absolute_difference_in_changes_between_members_as_percent_of_their_mean_size": 7.6}, "RPBE against r²SCAN": {"on_each_member's_sign": {"agree": 7, "disagree": 0}, "on_each_pair's_order": {"agree": 20, "disagree": 0, "too_close_to_tell": 1}, "mean_difference": -43.6, "mean_absolute_difference_as_percent_of_the_mean_size": 2.6, "mean_absolute_difference_in_changes_between_members_as_percent_of_their_mean_size": 5.7}}}]}